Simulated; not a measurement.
{"formula": "Rb2HfAs2S6", "space_group": "P-3", "property": "orbital make-up of the electronic states", "method": {"name": "r²SCAN+rVV10, with Löwdin's projections of the states", "program": "our DFT code", "known_error": "In our tests on 61 crystals, our DFT code and VASP agreed within 0.05 eV on a centre and 1 point on a share nine times in ten, but another choice of orbitals often changes a share by 10 to 60% of itself, and typically moves a centre by 0.1 eV, or by 0.3 for an early metal's d and 0.7 for a metal's p."}, "notes": ["Our DFT code projects the states on free atoms' orbitals, made orthogonal by Löwdin's method, and our own script averages over energy, so counts and shares are approximate.", "A shell's centre is the mean energy of the middle 80% of its filled states, over all its element's atoms, and its marks are the means around their 10% and 90% points. Its count includes its share of the bonds, so a formally empty shell has one too.", "Energies are from the valence-band top, and states are counted down to −17 eV. A shell may have gaps between its marks, so its centre is a mean and needn't be a level. Weight in a distant band can pull a mark far out, and the centre too.", "The shares of the highest filled and the lowest empty state are means over any states that are degenerate with them. Those within 0.3 eV can differ, since a flatter band nearby can outweigh that state.", "The rest of the states lies in shells that aren't named, such as most elements' outer s, or in no orbital, as between the atoms. Most metals' empty p shells aren't projected on, so their neighbours' counts and shares take in part of that weight.", "These states are calculated without spin–orbit coupling, which would split Hf 5d and Rb 4p.", "The remaining notes are on the crystal's structure and ground state.", "The gap in r²SCAN+rVV10 is typically 20 to 30% too narrow, by our tests."], "values": {"filled_shells": {"Rb 4p": {"electrons_per_atom": 6.0, "centre_eV": -10.07, "lower_mark_eV": -10.2, "upper_mark_eV": -9.9}, "Hf 5d": {"electrons_per_atom": 2.5, "centre_eV": null, "lower_mark_eV": null, "upper_mark_eV": -0.9}, "As 4s": {"electrons_per_atom": 1.8, "centre_eV": -10.0, "lower_mark_eV": -14.2, "upper_mark_eV": -2.1}, "As 4p": {"electrons_per_atom": 2.8, "centre_eV": null, "lower_mark_eV": null, "upper_mark_eV": -0.7}, "S 3p": {"electrons_per_atom": 4.7, "centre_eV": -1.98, "lower_mark_eV": -4.7, "upper_mark_eV": -0.4}}, "shares_within_0.3_eV_of_the_valence_band_top_percent": {"S 3p": 82, "As 4p": 8, "As 4s": 4, "Hf 5d": 3, "the rest": 3}, "shares_within_0.3_eV_of_the_conduction_band_bottom_percent": {"Hf 5d": 50, "As 4p": 22, "S 3p": 17, "As 4s": 2, "the rest": 10}, "shares_of_the_highest_filled_state_percent": {"S 3p": 86, "As 4p": 9, "As 4s": 3, "the rest": 2}, "shares_of_the_lowest_empty_state_percent": {"Hf 5d": 42, "S 3p": 26, "As 4p": 18, "As 4s": 3, "the rest": 11}}, "structure": {"cell": {"a": 6.752, "c": 7.404}, "sites": [["Rb", "2d", "1/3", "2/3", 0.4094], ["Hf", "1a", 0, 0, 0], ["As", "2d", "1/3", "2/3", 0.9371], ["S", "6g", 0.1089, 0.3358, 0.7866]], "relaxed_in": "r²SCAN+rVV10", "starting_structure": "a guess, made by putting other elements into another crystal's structure, and relaxing or resizing it with learned potentials"}, "ground_state": {"method": "r²SCAN+rVV10", "program": "our DFT code", "energy_above_hull_meV_per_atom": 0, "magnetic_order": "none"}, "notes_on_the_results": {"notes": ["Part of Hf 5d lies far down, among the s bands, which pull its lower mark down to −11.2 eV, and can pull its centre too, which comes out at −3.35 eV, so neither is given as a value.", "Part of As 4p lies far down, among the s bands, which pull its lower mark down to −12.0 eV, and can pull its centre too, which comes out at −4.18 eV, so neither is given as a value.", "The highest energy at which Rb 4p holds most of the states is −9.93 eV, and the next band begins 0.90 eV above that."]}, "run_times": {"this_property": ["Our DFT code, r²SCAN+rVV10 single point with density of states (11 atoms, 100 k-points, 800-point k-mesh for the density of states): 25 s on 16 vCPUs (Intel Xeon)."]}}